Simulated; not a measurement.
{"formula": "Ra2LuBiO6", "space_group": "Fm-3m", "property": "effective masses", "method": {"name": "r²SCAN without spin–orbit coupling or phonons, as the bare bands' conductivity masses, averaged over each edge's carriers at 300 K", "program": "The DFT code and BoltzTraP2 26.3.1", "known_error": "In our tests against HSE06 with spin–orbit coupling, r²SCAN's mean masses were 8% off for the electrons of 12 semiconductors and 13% off for the holes of nine, which were mostly too light."}, "notes": ["The distance to the next band is the least at one k-point, among the states within 0.1 eV of the edge.", "Spin–orbit coupling on its heavy atoms can change the masses markedly.", "r²SCAN puts lutetium's filled 4f level too high, so it may form the valence top here or mix into it, where a real crystal's doesn't.", "Coordinates of k are in the reciprocal axes of the conventional cell.", "The remaining notes are on the crystal's structure and ground state.", "Nearly all the compounds of Ra from which the hull is built are copies of like elements' compounds, so a missing competing phase is likelier than usual.", "The gap in r²SCAN is typically 20 to 30% too narrow, by our tests."], "values": {"electron_mass_mₑ": 0.31, "electron_density_of_states_mass_mₑ": 0.3, "effective_density_of_conduction_states_at_300_K_per_cm3": 4.2e+18, "conduction_bottom_at": "Γ", "distance_to_the_next_conduction_band_eV": 3.66, "hole_mass_mₑ": 1.3, "hole_density_of_states_mass_mₑ": 13, "effective_density_of_valence_states_at_300_K_per_cm3": 1.1e+21, "valence_top_at": "near k = (0.43, 0.43, 0.05)", "distance_to_the_next_valence_band_eV": 0.0}, "structure": {"cell": {"a": 8.616}, "sites": [["Ra", "8c", 0.25, 0.25, 0.25], ["Lu", "4a", 0, 0, 0], ["Bi", "4b", 0.5, 0.5, 0.5], ["O", "24e", 0.2549, 0, 0]], "relaxed_in": "r²SCAN", "starting_structure": "a guess, made by putting other elements into another crystal's structure, with its cell estimated from like compounds, by learned potentials and a fit to DFT's volumes"}, "ground_state": {"method": "r²SCAN", "program": "dft", "energy_above_hull_meV_per_atom": 0, "magnetic_order": "none"}, "run_times": {"this_property": ["r²SCAN single point with band energies, 3 runs (10 atoms, 4×4×4 k-mesh): from 3 s (bands at 1 k-point) to 26 s (bands at 123 k-points) on 4 vCPUs, summing to 39 s.", "r²SCAN single point with band energies, 4 runs (10 atoms, 4×4×4 k-mesh): from 6 s (bands at 255 k-points) to 19 s (bands at 250 k-points) on 16 vCPUs, summing to 46 s.", "BoltzTraP2, band interpolation and Boltzmann transport (10 atoms, 7 bands, 608 irreducible k-points): 21 s on 4 vCPUs (Intel Xeon).", "Together these used 16 vCPU-minutes."]}}